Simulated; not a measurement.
{"solid": "CuBr", "about": "A crystal that was tested as a rival to conductors in their atomic layer deposition. It may be unstable, or no solid at these temperatures. It was relaxed from 3 structures of databases, of which the lowest goes on, with no shaking. No other forms were searched, so this needn't be the lowest or the usual one.", "method": "Plane-wave PAW DFT, with no Hubbard U or spin–orbit coupling. rev-vdW-DF2 made the structures, and the other functionals are single points on those. Each energy had a search for lower electronic states, and is extrapolated to no smearing. optB88-vdW is close kin to rev-vdW-DF2, so their agreement shows little, and RPBE has no dispersion, which leaves layered and molecular crystals strained or unbound. Every functional's thermal terms come from rev-vdW-DF2's harmonic phonons (by phonopy), at a fixed volume, with no electronic, magnetic or configurational entropy. Melting, sublimation and other changes of phase are ignored.", "lab_check": "This sort of solid hasn't been checked against measurements here.", "formation_in_eV_an_atom": {"from": "solid Cu and Br₂ as an ideal gas at 1 bar", "static_energy": {"rev-vdW-DF2": -0.39, "r²SCAN+rVV10": -0.459, "optB88-vdW": -0.453, "RPBE": -0.234}, "agreement_on_that": "The methods agree on the sign, and range over 0.23 eV an atom, or 59% of their mean.", "enthalpy_at_298_K": {"rev-vdW-DF2": -0.382, "r²SCAN+rVV10": -0.451, "optB88-vdW": -0.445, "RPBE": -0.225}, "free_energy_at_200_°C": {"rev-vdW-DF2": -0.232, "r²SCAN+rVV10": -0.302, "optB88-vdW": -0.295, "RPBE": -0.076}, "free_energy_at_300_°C": {"rev-vdW-DF2": -0.202, "r²SCAN+rVV10": -0.272, "optB88-vdW": -0.266, "RPBE": -0.046}, "free_energy_at_400_°C": {"rev-vdW-DF2": -0.173, "r²SCAN+rVV10": -0.243, "optB88-vdW": -0.236, "RPBE": -0.017}}, "in_rev-vdW-DF2": {"space_group": "F-43m (216)", "begun_in": "I-4m2", "volume_in_Å³_an_atom": 22.92, "shortest_distances_in_Å": {"Br–Cu": 2.46}, "structure": {"cell": {"a_Å": 4.017, "b_Å": 4.017, "c_Å": 4.017, "alpha": 120.003, "beta": 120.003, "gamma": 89.995}, "fractional_positions": "Cu 0.7500 0.2500 0.5000; Br 0.0000 0.0000 0.0000"}, "other_forms": [{"space_group": "F-43m (216)", "higher_by_eV_an_atom": 0.0}, {"space_group": "P4/nmm (129)", "higher_by_eV_an_atom": 0.008}], "phonons": {"atoms_in_the_supercell": 16, "highest_in_cm⁻¹_with_no_LO–TO_splitting": 167, "zero_point_energy_in_eV_an_atom": 0.019, "entropy_at_298_K_in_J/K_a_mole_of_formula_units": 94.1}}, "Kohn–Sham_gap_in_eV_on_the_k-mesh,_which_can_miss_the_band_edges_or_a_crossing": {"rev-vdW-DF2": 0.42, "r²SCAN+rVV10": 0.81, "optB88-vdW": 0.47, "RPBE": 0.61}, "run_times": ["rev-vdW-DF2 relaxation of a crystal, 3 runs (2 to 4 atoms): 5 to 6 s each on 16 vCPUs (AMD EPYC).", "rev-vdW-DF2 single point, with a search for lower electronic states, 3 runs (2 to 4 atoms): 5 to 8 s each on 16 vCPUs (AMD EPYC).", "r²SCAN+rVV10 single point, with a search for lower electronic states (2 atoms): 8 s on 16 vCPUs (AMD EPYC).", "optB88-vdW single point, with a search for lower electronic states (2 atoms): 5 s on 16 vCPUs (AMD EPYC).", "RPBE single point, with a search for lower electronic states (2 atoms): 6 s on 16 vCPUs (AMD EPYC).", "rev-vdW-DF2 forces for phonopy's finite displacements, in the DFT code (16 atoms): 8 s on 16 vCPUs (AMD EPYC)."]}